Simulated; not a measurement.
{"property": "cleavage", "host": "CeO2", "host_structure": "fluorite-type", "plane": "(2 1 1)", "series": ["The cleavage of fluorite-type CeO2", "The cleavage of fluorite-type crystals on (2 1 1)"], "definition": "The work of separation is the energy to part the crystal at a cut, per unit area, and so is the sum of the two new faces' energies. The rigid one moves the two sides apart with no atom relaxed, and the traction is its slope with the opening. The cut is the one with the lowest relaxed work that was found in the plane's own cell, and the lowest work also counts any wider cell that was searched. Griffith's toughness is the stress intensity at which a sharp mode-I crack on this plane releases the lowest work, by anisotropic elasticity in plane strain. It is given as a range over the directions of the crack's front. It leaves out lattice trapping and plastic flow, so a ductile metal's real toughness is far higher. The z axis is the plane's normal, so a slab's upper face is (2 1 1).", "method": "r²SCAN in VASP 6.6.1 (a patched build), on 42 atoms that are 15.5 Å thick, in a cell of 3.85 × 9.42 Å, with about 12.5 Å of vacuum once they're apart. The learned potential PET-MAD ranked 4 cuts of the plane's own cell, and searched the lowest for other forms, in 96 relaxations from shakes and bursts of heat. It searched 3 doubled cells likewise, for reconstructions and stepped cuts, in 2688 more. r²SCAN then relaxed the starts that are listed, and every value and structure here is DFT's. No atom was added or removed, and a reconstruction of a longer period would be missed. Forms in which N or O pairs as in a molecule were left out, where there was any other. Proposed forms in which a layer peels off were left out, since in a metastable crystal they begin another phase. So were clean faces on which the search's heat or hard shakes had put an atom on another element's site, or sunk one metal below another, which takes diffusion. The slab's middle, with 12 of its atoms, was held as in the crystal. The rest was relaxed on 6 k-points, and the energy is on 12 k-points, with Gaussian smearing of 0.07 eV and, where its faces differ, a dipole correction. A relaxation had that only if the slab has a gap and its two vacuum levels differ by over 1 eV. The closed cell has the same points in the plane, and its cut was opened by lengthening its third vector. All values are from plane waves to 600 eV and the PAW datasets Ce_GW and O_GW_new. Stresses were corrected for the basis's Pulay stress. Moments, parallel on each face, were tried on the atoms that lose bonds, in the rigid cut and in any low slab with a gap under 0.6 eV. A magnetic state is given if it's over 4 meV lower, so where moments are just setting in, a traction can be too high by a few per cent of the peak. PBEsol and r²SCAN+rVV10 repeated the key energies, and the traction at r²SCAN's peak, as single points on its structures, strained to their own lattices, but for r²SCAN+rVV10, which is on r²SCAN's. HSE06 repeated the relaxed work on the unstrained structures and 6 k-points, with r²SCAN's change to the finer mesh added. The other functionals had the starting moments of r²SCAN's magnetic states, and tried no others. Bader's charges are from critic2. Neighbours are listed out to 2.87 Å, or to 1.22 times the nearest one's distance if that is more, and gaps are those on the k-mesh. There is no spin–orbit coupling, zero-point motion or temperature.", "known_errors": "On the cases calculated so far, the main method missed its check against published measurements, most of them taken from abstracts or at second hand: Griffith's toughness was off by 31% (0.18 MPa√m) at the median of 37 measured planes of brittle crystals, and too low in 25, and the order was right in 92% of the pairs whose measurements differ by over 30%. The plane of lowest toughness was one that is seen to cleave most readily in 36 of 47 crystals. In a sample of planes, a finer k-mesh or a thicker slab moved the work by under 1%, but by 3% where a face reconstructs deeply. Single points in a second code, our DFT code, on the same structures gave most works within 2%, and all within about 4%. With dispersion a slab still attracts its images: twice the vacuum raised such functionals' works by up to 0.013 J/m², which is 3% of a layered crystal's. A harder search of the wider cells was then added wherever a wider form competes, except in metallic elements, but such a plane may have a still lower one. The traction is that of the cut of the lowest rigid work, and on the learned potential another cut's peak is over 10% lower in 4% of planes.", "doubts": ["Some of these results are doubtful; see the notes after them."], "rigid_work_of_separation_J_per_m2": {"r2SCAN": 4.66, "PBEsol": 4.43, "r2SCAN+rVV10": 5.11}, "relaxed_work_of_separation_J_per_m2": {"r2SCAN": 2.41, "PBEsol": 2.3, "r2SCAN+rVV10": 2.89, "HSE06": 2.22}, "agreement_on_the_lowest_work": "The methods span 0.67 J/m², or 27% of their mean size.", "peak_traction_GPa": {"r2SCAN": 26.0, "PBEsol": 25.6, "r2SCAN+rVV10": 27.5}, "agreement_on_the_traction": "The methods span 1.9 GPa, or 7% of their mean size.", "opening_at_the_peak_r2SCAN_ang": 0.6, "Griffith_toughness_r2SCAN_MPa_sqrt_m": [0.72, 0.74], "stiffness_along_the_normal_r2SCAN_GPa": 288, "cut": {"bonds_broken_in_the_cell": "8 Ce–O of 2.36 Å, 8 O–O of 2.72 Å", "outermost_atoms": "1 Ce + 2 O on both faces", "gap_between_its_atomic_planes_ang": 1.11, "bonds_broken_per_nm2": 44.1, "rigid_work_per_broken_bond_r2SCAN_eV": 0.66}, "perfect_crystal_r2SCAN": {"space_group": "Fm-3m (225)", "conventional_cell_to_which_the_indices_refer": {"a_ang": 5.44}, "gap_eV": 2.16, "atoms": [{"element": "Ce", "neighbours_ang": "8 O at 2.356", "bader_charge_e": 2.39}, {"element": "O", "neighbours_ang": "4 Ce at 2.356, 6 O at 2.720", "bader_charge_e": -1.2}]}, "rigid_opening_r2SCAN": {"columns": ["opening_ang", "energy_J_per_m2", "traction_GPa", "gap_eV"], "rows": ["0 | 0.0 | 0.0 | 2.2", "0.15 | 0.113 | 13.8 | 2.09", "0.3 | 0.383 | 21.4 | 1.91", "0.45 | 0.734 | 25.0 | 1.7", "0.6 | 1.119 | 26.0 | 1.5", "0.8 | 1.631 | 25.0 | 1.25", "1.05 | 2.22 | 21.9 | 1.03", "1.4 | 2.898 | 16.9 | 0.81", "1.9 | 3.578 | 10.7 | 0.61", "2.6 | 4.119 | 5.32 | 0.49", "3.6 | 4.45 | 1.92 | 0.43", "apart | 4.664 | – | 0.38"]}, "starts_on_the_coarser_mesh_r2SCAN": [{"start": "the rigid cut", "work_J_per_m2": 2.9}, {"start": "the rigid cut", "cut": {"bonds_broken_in_the_cell": "8 Ce–O of 2.36 Å, 8 O–O of 2.72 Å", "outermost_atoms": "1 O on the upper face and 1 Ce + 1 O on the lower", "shape": "it shares one atomic plane's atoms between the sides"}, "work_J_per_m2": 4.85, "ended": "before it had converged"}, {"start": "the potential's lowest", "work_J_per_m2": 2.41, "ended": "as the one given"}, {"start": "the potential's lowest", "cut": {"bonds_broken_in_the_cell": "8 Ce–O of 2.36 Å, 8 O–O of 2.72 Å", "outermost_atoms": "1 O on the upper face and 1 Ce + 1 O on the lower", "shape": "it shares one atomic plane's atoms between the sides"}, "work_J_per_m2": 3.84}, {"start": "a trial of moments", "cut": {"bonds_broken_in_the_cell": "8 Ce–O of 2.36 Å, 8 O–O of 2.72 Å", "outermost_atoms": "1 O on the upper face and 1 Ce + 1 O on the lower", "shape": "it shares one atomic plane's atoms between the sides"}, "work_J_per_m2": 3.69}, {"start": "a shake of the best", "work_J_per_m2": 2.41}, {"start": "the potential's lowest", "cells": 2, "work_J_per_m2": 2.41, "ended": "before it had converged"}], "relaxed_slab_r2SCAN": {"slab_gap_eV": 1.71, "ionisation_energy_of_the_highest_filled_level_which_may_be_a_surface_state_eV": 6.79, "outermost_atoms_of_either_face": [{"element": "O", "depth_ang": 0.0, "moved_outwards_ang": 1.02, "moved_sideways_ang": 2.81, "neighbours_ang": "1 Ce at 2.115, 1 Ce at 2.253, 1 O at 2.563", "bader_charge_e": -1.12}, {"element": "Ce", "depth_ang": 0.9, "moved_outwards_ang": 0.13, "moved_sideways_ang": 0.28, "neighbours_ang": "1 O at 2.115, 1 O at 2.222, 1 O at 2.253, 1 O at 2.381, 1 O at 2.451, 1 O at 2.462", "bader_charge_e": 2.34}, {"element": "O", "depth_ang": 1.03, "moved_outwards_ang": -0.01, "moved_sideways_ang": 0.14, "neighbours_ang": "1 Ce at 2.222, 2 Ce at 2.349, 1 O at 2.685, 2 O at 2.756", "bader_charge_e": -1.19}, {"element": "Ce", "depth_ang": 2.18, "moved_outwards_ang": -0.05, "moved_sideways_ang": 0.06, "neighbours_ang": "1 O at 2.242, 1 O at 2.289, 3 O at 2.344, 1 O at 2.352, 1 O at 2.370", "bader_charge_e": 2.37}, {"element": "O", "depth_ang": 2.19, "moved_outwards_ang": -0.05, "moved_sideways_ang": 0.01, "neighbours_ang": "1 Ce at 2.289, 2 Ce at 2.331, 3 O at 2.713", "bader_charge_e": -1.18}], "structure": {"cell_ang": [[3.847, 0.0, 0.0], [0.0, 9.422, 0.0], [0.0, 0.0, 26.9]], "atoms_ang": ["Ce 3.847 -6.560 6.125", "O -0.001 0.644 6.257", "O -9.538 12.797 5.226", "Ce 5.766 -9.480 7.409", "O 1.919 -2.347 7.413", "O -5.777 11.605 7.494", "Ce 7.691 -12.512 8.500", "O 3.845 -5.355 8.179", "O -3.849 8.632 8.527", "Ce 9.614 -15.685 9.508", "O 5.768 -8.675 9.639", "O -1.925 5.476 9.601", "Ce 11.538 -18.829 10.699", "O 7.692 -11.788 10.686", "O -0.001 2.428 10.591", "Ce 13.463 -21.984 11.803", "O 9.616 -14.918 11.803", "O 1.923 -0.785 11.803", "Ce 15.386 -25.125 12.913", "O 11.540 -18.059 12.913", "O 3.847 -3.925 12.913", "Ce 17.310 -28.266 14.024", "O 13.463 -21.199 14.024", "O 5.770 -7.066 14.024", "Ce 19.233 -31.407 15.134", "O 15.386 -24.340 15.134", "O 7.693 -10.207 15.134", "Ce 21.158 -34.562 16.238", "O 17.310 -27.553 16.346", "O 9.617 -13.337 16.251", "Ce 23.082 -37.706 17.429", "O 19.234 -30.600 17.336", "O 11.541 -16.449 17.298", "Ce 25.005 -40.879 18.437", "O 21.159 -33.757 18.410", "O 13.464 -19.769 18.758", "Ce 26.930 -43.911 19.528", "O 23.086 -36.729 19.443", "O 15.390 -22.778 19.524", "Ce 28.849 -46.831 20.812", "O 26.847 -37.921 21.711", "O 17.310 -25.768 20.680"]}}, "notes_on_the_results": {"doubts": ["The clean slab's relaxation reaches its held middle, whose bonds changed by up to 4.6% and whose forces reach 0.4 eV/Å. So a thicker slab may give a lower work.", "Even in the plane's own cell, the clean faces are a reconstruction that the search found, and which may need heat to form. Relaxed as they were cut, their work without spin is 0.49 J/m², or 20%, higher."]}, "run_times": ["r²SCAN relaxation of the crystal, in VASP (3 atoms): 146 s on 16 vCPUs (AMD EPYC).", "a search of cuts and their faces on the learned potential PET-MAD (42 atoms): 578 s on 16 vCPUs (AMD EPYC).", "r²SCAN relaxation of a slab, in VASP, 11 runs (42 to 84 atoms): 6,810 to 25,576 s each on 32 vCPUs (AMD EPYC).", "r²SCAN trial of moments, in VASP (42 atoms): 13,963 s on 32 vCPUs (Intel Xeon).", "r²SCAN relaxation of a slab, from a shake, in VASP (42 atoms): 4,356 s on 32 vCPUs (AMD EPYC).", "r²SCAN single point of a slab, in VASP, 5 runs (42 atoms): 1,228 to 12,254 s each on 32 vCPUs (AMD EPYC).", "r²SCAN single point of the closed cell, in VASP, 2 runs (42 atoms): 368 to 530 s each on 32 vCPUs (AMD EPYC).", "r²SCAN single point of a partly opened cut, in VASP, 10 runs (42 atoms): 402 to 5,100 s each on 32 vCPUs (AMD EPYC, Intel Xeon).", "PBEsol relaxation of the crystal, in VASP (3 atoms): 25 s on 16 vCPUs (AMD EPYC).", "PBEsol single point of the closed cell, in VASP (42 atoms): 423 s on 32 vCPUs (Intel Xeon).", "PBEsol single point of a slab, in VASP, 2 runs (42 atoms): 1,420 to 1,785 s each on 32 vCPUs (AMD EPYC, Intel Xeon).", "PBEsol single point of a partly opened cut, in VASP (42 atoms): 653 s on 32 vCPUs (AMD EPYC).", "r²SCAN+rVV10 single point of the closed cell, in VASP (42 atoms): 612 s on 32 vCPUs (AMD EPYC).", "r²SCAN+rVV10 single point of a slab, in VASP, 2 runs (42 atoms): 8,627 to 9,381 s each on 32 vCPUs (AMD EPYC, Intel Xeon).", "r²SCAN+rVV10 single point of a partly opened cut, in VASP (42 atoms): 473 s on 32 vCPUs (AMD EPYC).", "HSE06 single point of the closed cell, in VASP (42 atoms): 5,717 s on 32 vCPUs (AMD EPYC).", "HSE06 single point of a slab, in VASP (42 atoms): 6,599 s on 32 vCPUs (Intel Xeon).", "a search of faces in a wider cell on the learned potential PET-MAD, 6 runs (84 atoms): 1,911 to 9,040 s each on 16 vCPUs (AMD EPYC, Intel Xeon).", "r²SCAN phonons and stiffness of the unstrained crystal, in VASP (24 atoms): 710 s on 32 vCPUs (AMD EPYC)."]}